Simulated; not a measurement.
{"formula": "AgBi3O2(PO4)2", "space_group": "P1", "property": "elastic stiffness", "method": {"name": "r²SCAN, from the stresses under strains of about 1% with the atoms relaxed, at 0 K", "program": "dft", "known_error": "In our tests of r²SCAN on semiconductors and insulators without moments, the bulk modulus was typically 6% from the measured one (167 crystals), and the shear modulus 4%, mostly too high (57)."}, "notes": ["The constants are the independent ones, in Voigt's notation, with x along a and y in the plane of a and b.", "The first three moduli are a polycrystal's, as Hill's means of Reuss's and Voigt's bounds, and they give the sound speeds and the Debye temperature. The hydrostatic bulk modulus is a single crystal's, in the limit of zero pressure. The minimum conductivity is Cahill's estimate of what vibrations alone would carry in the same solid fully disordered, at high temperature, and isn't the crystal's.", "An elastically stable crystal can still have unstable vibrations.", "The values leave out spin–orbit coupling.", "The remaining notes are on the crystal's structure and ground state.", "r²SCAN puts Cu's and Ag's filled d levels too high, so such a compound's gap is typically 0.8 to 1.5 eV too narrow, and can close.", "With spin–orbit coupling a gap in r²SCAN is usually too narrow, so it needn't be nearer the real one than the gap without."], "caution": "Some of these results are doubtful; see the notes after them.", "values": {"bulk_modulus_GPa": 60.1, "shear_modulus_GPa": 27.1, "young_modulus_GPa": 70.7, "poisson_ratio": 0.3, "elastically_stable": true, "elastic_constants_GPa": {"C11": 92.8, "C12": 36.9, "C13": 44.1, "C22": 132, "C23": 31.1, "C33": 122, "C44": 24.7, "C55": 27.6, "C66": 29.6, "C14": -4.4, "C15": -8.1, "C16": 6.8, "C24": 10.0, "C25": -1.7, "C26": -14.0, "C34": -4.7, "C35": -15.9, "C36": 17.7, "C45": 8.9, "C46": -0.9, "C56": 9.0}, "density_g_per_cm3": 7.03, "hydrostatic_bulk_modulus_GPa": 56.7, "bulk_modulus_bounds_GPa": [56.7, 63.4], "shear_modulus_bounds_GPa": [22.2, 32.0], "universal_anisotropy_index": 2.3, "bulk_over_shear_modulus": 2.21, "young_moduli_along_x_y_z_GPa": [69.0, 94.2, 74.9], "linear_compressibilities_along_x_y_z_per_TPa": [7.39, 3.46, 6.8], "longitudinal_sound_speed_km_per_s": 3.7, "transverse_sound_speed_km_per_s": 1.96, "mean_sound_speed_km_per_s": 2.19, "debye_temperature_K": 270, "minimum_lattice_thermal_conductivity_W_per_m_K": 0.73}, "structure": {"cell": {"a": 5.673, "b": 6.636, "c": 6.885, "alpha": 105.64, "beta": 109.56, "gamma": 99.34}, "sites": [["Ag", "1a", 0, 0, 0], ["Bi", "1a", 0.18, 0.5857, 0.072], ["Bi", "1a", 0.4304, 0.1922, 0.7336], ["Bi", "1a", 0.7499, 0.4104, 0.327], ["P", "1a", 0.3911, 0.6506, 0.6555], ["P", "1a", 0.8098, 0.9665, 0.4295], ["O", "1a", 0.2112, 0.6411, 0.4251], ["O", "1a", 0.2132, 0.5123, 0.7303], ["O", "1a", 0.3527, 0.3189, 0.064], ["O", "1a", 0.5036, 0.8876, 0.8157], ["O", "1a", 0.5965, 0.0818, 0.4408], ["O", "1a", 0.6054, 0.5406, 0.6436], ["O", "1a", 0.6696, 0.7254, 0.2754], ["O", "1a", 0.8249, 0.3502, 0.0138], ["O", "1a", 0.9751, 0.0839, 0.3334], ["O", "1a", 0.9912, 0.9746, 0.6555]], "relaxed_in": "r²SCAN", "starting_structure": "a guess, made by putting other elements into another crystal's structure, and relaxing or resizing it with learned potentials"}, "ground_state": {"method": "r²SCAN", "program": "dft", "energy_above_hull_meV_per_atom": 5, "magnetic_order": "none"}, "notes_on_the_results": {"notes": ["The crystal is so anisotropic that its polycrystal's shear modulus, and what follows from that, is only a rough guide."]}, "run_times": {"this_property": ["r²SCAN relaxation in a fixed cell for the elastic constants, 13 runs (16 atoms, 96 k-points): from 27 s (4 steps) to 98 s (8 steps) on 16 vCPUs (AMD EPYC), summing to 11 min."]}}